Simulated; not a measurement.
{"material": "amorphous Sb₁₉Ge₁₅Te₆₆", "family": "chalcogenide glasses", "design": {"Ge": 15, "As": 0, "Sb": 19, "Si": 0, "Ga": 0, "chalcogens": {"Te": 100}}, "nominal_atomic_percent": {"Sb": 19, "Ge": 15, "Te": 66.0}, "method": "One small cell of this glass, which a learned potential quenched from the melt. r²SCAN-D3 in the DFT code relaxed the atoms without spin, in a cell whose volume the potential had set, and HSE06 was run on the result. A gap lies between a cell's highest filled and lowest empty levels at Γ. The gap without tail states leaves about four orbitals per hundred atoms out of each band. The formation energy is from the elements' crystals, with no correction. The quench is many orders of magnitude faster than any real melt's, and the glass has no hydrogen or pores, so a deposited film may be denser or lighter. This composition may crystallise or unmix when it is really melted. In tests r²SCAN-D3 lowered the potential's resting cells by 20 to 75 meV/atom, so the potential's structures are approximate.", "check_against_measurements": "None of these values has been checked against measurements.", "atoms_in_the_cell": {"Ge": 12, "Sb": 14, "Te": 51}, "shows_crystalline_order": false, "formation_energy_ev_per_atom": 0.01, "r2scan_gap_ev": 0.187, "r2scan_gap_without_tail_states_ev": 1.009, "hse06_gap_ev": 0.263, "hse06_gap_without_tail_states_ev": 1.294, "relaxation": {"converged": true, "steps": 24, "energy_change_ev": -2.086, "largest_force_left_ev_per_angstrom": 0.056}, "structure_from_the_learned_potential": {"cubic_cell_side_angstrom": 13.808, "positions_angstrom": {"Ge": [[8.512, 4.809, 3.461], [9.828, 2.787, 6.456], [3.919, 11.755, 0.895], [13.418, 2.549, 8.818], [9.462, 6.171, 9.042], [13.483, 4.227, 5.354], [5.174, 8.327, 1.08], [3.236, 13.641, 2.518], [10.393, 11.276, 10.527], [1.625, 0.896, 6.01], [12.429, 13.725, 12.707], [7.714, 8.81, 11.569]], "Sb": [[13.492, 11.121, 13.224], [5.862, 5.145, 11.658], [8.816, 12.118, 13.792], [6.947, 13.11, 6.561], [11.934, 6.04, 2.324], [13.594, 8.82, 5.947], [3.037, 4.505, 7.338], [10.794, 12.118, 4.885], [7.332, 9.587, 4.192], [4.78, 1.513, 12.707], [1.038, 2.895, 1.713], [1.504, 12.614, 9.98], [3.345, 11.033, 6.845], [8.461, 1.039, 10.24]], "Te": [[10.636, 9.209, 4.902], [10.197, 3.617, 8.994], [0.665, 0.269, 2.764], [4.982, 5.79, 1.673], [13.185, 6.082, 11.793], [10.112, 0.88, 13.523], [2.354, 13.283, 12.923], [6.325, 13.285, 0.821], [9.354, 5.385, 1.093], [9.043, 6.393, 11.603], [4.187, 2.181, 1.682], [11.027, 9.73, 12.572], [12.186, 3.174, 2.762], [7.825, 12.016, 11.039], [0.675, 9.981, 10.768], [7.866, 2.279, 3.402], [0.324, 5.145, 8.025], [11.702, 3.783, 12.356], [7.206, 6.769, 7.856], [4.079, 13.539, 5.032], [5.745, 1.24, 9.383], [7.324, 2.949, 12.83], [1.589, 9.91, 1.562], [11.146, 9.151, 2.128], [4.601, 9.801, 3.21], [10.262, 5.351, 5.338], [7.609, 8.997, 0.488], [0.18, 2.111, 12.591], [6.342, 6.181, 4.073], [3.319, 3.874, 11.785], [6.978, 2.555, 6.002], [12.007, 13.393, 10.123], [3.541, 8.96, 12.936], [11.639, 7.628, 8.673], [5.13, 8.237, 10.705], [0.634, 12.149, 7.14], [8.096, 12.43, 3.944], [3.734, 7.13, 6.147], [2.292, 3.458, 4.755], [6.606, 10.157, 6.885], [4.214, 11.933, 9.38], [0.841, 10.867, 4.21], [12.622, 1.68, 6.35], [2.171, 8.487, 8.01], [2.266, 1.674, 8.59], [0.545, 6.851, 4.096], [6.248, 4.228, 8.934], [11.563, 12.0, 2.119], [0.405, 6.259, 0.522], [10.266, 9.979, 8.25], [9.5, 13.619, 7.737]]}}, "structure_relaxed_by_dft": {"cubic_cell_side_angstrom": 13.808, "positions_angstrom": {"Ge": [[8.709, 5.072, 3.346], [9.937, 2.824, 6.285], [4.21, 11.76, 0.906], [13.038, 2.312, 8.792], [9.405, 6.176, 8.721], [13.632, 4.245, 5.408], [5.141, 8.426, 0.974], [3.234, 13.724, 2.393], [10.521, 11.154, 10.71], [1.698, 1.126, 6.067], [12.285, 13.752, 13.169], [8.045, 8.743, 11.558]], "Sb": [[0.18, 11.099, 13.56], [5.988, 5.347, 11.439], [8.62, 12.354, 0.098], [7.047, 13.491, 6.542], [12.193, 6.23, 2.492], [13.804, 8.67, 5.931], [2.877, 4.2, 8.368], [10.939, 12.054, 4.824], [7.357, 9.796, 4.217], [4.426, 1.869, 12.382], [0.855, 2.944, 1.524], [1.514, 12.316, 10.151], [3.254, 10.925, 6.899], [8.493, 1.025, 10.287]], "Te": [[10.641, 9.241, 5.028], [10.176, 3.536, 8.857], [0.61, 0.349, 2.63], [5.236, 5.887, 1.533], [12.93, 6.047, 11.896], [9.961, 1.124, 0.029], [2.195, 13.088, 12.896], [6.206, 13.639, 0.72], [9.568, 5.942, 1.082], [8.886, 6.113, 11.466], [4.026, 2.357, 1.473], [10.995, 9.355, 12.54], [12.21, 3.388, 2.895], [7.999, 12.019, 11.082], [0.56, 9.782, 10.972], [8.026, 2.554, 3.075], [13.795, 4.882, 8.319], [11.556, 3.7, 12.412], [6.568, 6.961, 7.557], [3.89, 13.682, 5.077], [5.89, 1.063, 9.151], [7.105, 2.799, 12.536], [1.451, 9.517, 1.718], [10.69, 9.258, 1.936], [4.647, 9.867, 3.16], [10.191, 5.493, 5.469], [7.488, 9.245, 0.326], [0.04, 2.116, 12.519], [6.47, 6.286, 4.022], [3.093, 4.276, 11.419], [7.153, 2.66, 5.71], [11.999, 13.303, 10.465], [3.44, 8.648, 12.799], [11.747, 7.567, 8.744], [5.219, 8.21, 10.659], [0.454, 11.678, 7.304], [8.28, 12.604, 3.826], [4.037, 6.823, 6.259], [2.437, 3.471, 5.181], [6.499, 10.365, 6.835], [4.207, 11.678, 9.5], [0.94, 10.849, 4.343], [12.77, 1.476, 6.124], [2.32, 8.289, 7.878], [2.177, 1.454, 8.707], [0.968, 6.652, 4.148], [6.283, 4.305, 8.694], [11.781, 11.811, 2.102], [0.41, 6.226, 0.499], [10.286, 9.895, 8.324], [9.567, 13.495, 7.765]]}}, "run_times": ["a learned potential's quench at 0.5 K/ps in LAMMPS, 4 melts to a run, 4 runs (400 atoms): 5,245 to 5,357 s each on 4 vCPUs (AMD EPYC).", "a learned potential's quench of 6 small cells in LAMMPS (82 atoms): 234 s on 4 vCPUs (AMD EPYC).", "r²SCAN-D3 relaxation, 6 runs (77 to 82 atoms): 87 to 337 s each on 16 vCPUs (AMD EPYC, Intel Xeon).", "r²SCAN-D3 single point, 6 runs (77 to 82 atoms): 9 to 18 s each on 16 vCPUs (AMD EPYC, Intel Xeon).", "HSE06 single point, 6 runs (77 to 82 atoms): 30 to 73 s each on 16 vCPUs (AMD EPYC, Intel Xeon)."]}